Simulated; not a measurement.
{"series": "Interstitials at the 1/2⟨110⟩ edge dislocation in Ni", "what_changes": "the defect", "about": "These values are gathered from the members' own records, and the series may have further members that aren't given here. A pair of members is compared in the methods that have both. The methods disagree on it if two put it in opposite orders, each by more than any stated margin, and it's otherwise too close to tell if one is within that margin. Signs are counted likewise. A percentage is null where the mean size is within the margin. Agreement between methods doesn't show that they're right.", "quantities": [{"quantity": "the binding energy at the best place found, in eV (positive for attraction)", "methods_and_checks": ["Plane-wave PAW DFT, on periodic arrays of dislocations 1 to 4 nm apart. PBEsol relaxed the structures, or RPBE those of Fe, Co and Ni, and the other methods are single points. This kind of calculation narrowly missed its check against measurements. r²SCAN gave 9 of 13 bindings within a factor of 1.5 (median error 18%), while H in Al, N in Fe, O in Ta and Ag in Al were 36 to 70% too weak. Differences between like cases had 13 of 16 signs right, but a median error of 53%, where 50% was allowed. That covers only the hosts Al, Fe, Ni, Cu, Ag, Ta and W."], "members": [{"member": "H", "note": "Its record lists doubts.", "RPBE": 0.13, "r²SCAN": 0.16}, {"member": "He"}, {"member": "B"}, {"member": "C"}, {"member": "N"}, {"member": "O"}, {"member": "F"}, {"member": "S"}, {"member": "Cl"}, {"member": "Ni", "note": "Its record lists doubts."}]}]}